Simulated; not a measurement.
{"series": "Adsorption of WF6 on NHx-ended silicon nitride", "what_changes": "its form and face", "about": "These values are gathered from the members' own records, and the series may have further members that aren't given here. A pair of members is compared in the methods that have both. The methods disagree on it if two put it in opposite orders, each by more than any stated margin, and it's otherwise too close to tell if one is within that margin. Signs are counted likewise. A percentage is null where the mean size is within the margin. Agreement between methods doesn't show that they're right.", "quantities": [{"quantity": "adsorption energy, in eV", "methods_and_checks": ["Plane-wave PAW DFT, with one adsorbate in a periodic slab's cell. A learned potential proposed the poses, r²SCAN+rVV10 relaxed the best, and the other functionals took its lowest structure, which they relaxed again on metals and left as it was elsewhere, so another form may be lower in them. Each value is for the lowest structure found in which the adsorbate stays whole, counted from the clean slab and the free adsorbate, and is negative for binding. A member that reacted in every start, or in effect in its lowest structure, is missing. Reactions weren't searched for and no barrier was calculated, so a member with no remark on a lower product may be only metastable too. Members can also differ in their cell, as each one's coverage shows, and unlike surfaces in their slab's thickness and in how fully they're ended."], "members": [{"member": "β-Si₃N₄(0001) with 6.0 NH₂ and 6.0 NH per nm²", "note": "0.7 per nm²; W bonded to the surface's N at 2.21 Å, hydrogen-bonded; its class is unchecked against measurements", "r²SCAN+rVV10": -1.04, "rev-vdW-DF2": -0.77, "RPBE-D3": -0.74, "HSE06-D3": -1.05, "ωB97M-V": -1.01}, {"member": "β-Si₃N₄(10-10) with 4.5 NH₂ and 4.5 NH per nm²", "note": "0.8 per nm²; W bonded to the surface's N at 1.99 Å, hydrogen-bonded, with 1 N–H bond of the slab opened; its class is unchecked against measurements", "r²SCAN+rVV10": -1.27, "rev-vdW-DF2": -1.0, "RPBE-D3": -0.82, "HSE06-D3": -1.24, "ωB97M-V": -1.22}, {"member": "amorphous Si₃N₄ with 4.3 NH₂ and 4.3 NH per nm²", "note": "0.9 per nm²; W bonded to the surface's N at 2.18 Å, hydrogen-bonded, with 1 W–F bond much stretched; counted from a metastable form of the clean slab; its class is unchecked against measurements; its own record has a doubt", "r²SCAN+rVV10": -1.37, "rev-vdW-DF2": -1.05, "RPBE-D3": -0.73, "HSE06-D3": -1.27, "ωB97M-V": -1.33}], "agreement": {"margin": 0.05, "all methods": {"on_each_member's_sign": {"agree": 3, "disagree": 0}, "on_each_pair's_order": {"agree": 1, "disagree": 1, "too_close_to_tell": 1}}, "rev-vdW-DF2 against r²SCAN+rVV10": {"on_each_member's_sign": {"agree": 3, "disagree": 0}, "on_each_pair's_order": {"agree": 2, "disagree": 0, "too_close_to_tell": 1}, "mean_difference": 0.287, "mean_absolute_difference_as_percent_of_the_mean_size": 23.4, "mean_absolute_difference_in_changes_between_members_as_percent_of_their_mean_size": 15.2}, "RPBE-D3 against r²SCAN+rVV10": {"on_each_member's_sign": {"agree": 3, "disagree": 0}, "on_each_pair's_order": {"agree": 1, "disagree": 1, "too_close_to_tell": 1}, "mean_difference": 0.463, "mean_absolute_difference_as_percent_of_the_mean_size": 37.8, "mean_absolute_difference_in_changes_between_members_as_percent_of_their_mean_size": 103.0}, "HSE06-D3 against r²SCAN+rVV10": {"on_each_member's_sign": {"agree": 3, "disagree": 0}, "on_each_pair's_order": {"agree": 2, "disagree": 0, "too_close_to_tell": 1}, "mean_difference": 0.04, "mean_absolute_difference_as_percent_of_the_mean_size": 3.8, "mean_absolute_difference_in_changes_between_members_as_percent_of_their_mean_size": 33.3}, "ωB97M-V against r²SCAN+rVV10": {"on_each_member's_sign": {"agree": 3, "disagree": 0}, "on_each_pair's_order": {"agree": 3, "disagree": 0}, "mean_difference": 0.04, "mean_absolute_difference_as_percent_of_the_mean_size": 3.3, "mean_absolute_difference_in_changes_between_members_as_percent_of_their_mean_size": 6.1}}}]}